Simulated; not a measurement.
{"material": "Cmcm Sr₂Ta₂O₇(010) on Pm-3m SrTiO₃(110)", "family": "junctions of semiconductors and insulators", "design": {"substrate": "SrTiO3", "film": "Sr2Ta2O7", "fit": 1}, "method": "One abrupt interface between two stoichiometric slabs in vacuum, at 0 K, with the film strained to the substrate. Indices are on the axes of each space group's standard setting. Each crystal was relaxed beforehand in r²SCAN+rVV10 in VASP. The learned potential PET-MAD ranked its faces and endings, and with D3 chose the arrangement, and but for magnetic metals and some other magnets set the film's thinning and inner displacements and each slab's far face, which DFT holds as they are. r²SCAN+rVV10 in our DFT code (PAW, 480 eV, dipole correction) relaxed up to 6 Å on each side of the interface, and the same atoms of each slab alone, for up to three pairs of endings. The values are those of the pair with the highest work of separation less the cost of its two cuts, which is the potential's less what the bare slabs gain in DFT. Band edges are those of the unstrained bulk crystals in HSE06, plus any spin–orbit shift from r²SCAN in VASP, lined up by the atoms' potentials in each slab's middle, and followed to the interface along any field there.", "check_against_measurements": {"summary": "The valence offsets were compared with published measurements on 103 pairs, whatever face was measured, and the conduction offsets on 40, many of them derived from measured gaps. They were 0.91 and 0.93 eV off (root mean square). Half of the valence offsets were within 0.38 eV, but 19 missed by over 1 eV, and the worst by 3.9 eV. Sorted afterwards, those with a face that is said to be made neutral by a partly filled plane, or with a warning of a field, did no better than predicting no change, and those with a gap of over 6 eV were about 1.2 eV off. The work and the dipole are unchecked. About a fifth of the library was added after this comparison: most of its magnets, ordered alloys and semimetals, every crystal of over 24 atoms, and those with Pr, Nd or a noble gas.", "properties": {"valence offset": {"bar": "missed, with a mean error in a change of 0.92 eV, against a bar of 0.35 and 1.76 for predicting no change", "least_change_taken_as_resolved": "0.95 eV"}, "conduction offset": {"bar": "missed, with a mean error in a change of 0.70 eV, against a bar of 0.35 and 1.42 for predicting no change", "least_change_taken_as_resolved": "0.95 eV"}}}, "known_limit": "Our DFT code often warns that a k-mesh, which is shifted off Γ, lacks the crystal's symmetry. For 107 bulk crystals with that warning, the HSE06 gaps were within 0.1 eV of VASP's. Its effect on the slabs is untested.", "warnings": ["Nothing tests how far the two crystals would react in time, or whether this interface could be grown. Other faces, endings or oxygen contents can give very different values."], "caution": "Some of these results are doubtful; see the notes after them.", "substrate": {"formula": "SrTiO3", "space_group": "Pm-3m", "lattice_lengths_A": [3.902, 3.902, 3.902], "face": "(110)", "cells_in_the_ending": 1, "outer_planes_before_relaxing": "O, SrTiO at 1.4 Å, O₂ at 2.8 Å (the cut goes through a plane of O₂, and leaves it partly filled, with O)", "on_the_relaxed_bare_face": "each element's outermost atom lies at a depth of 0.0 Å for O, 1.0 Å for Ti and 1.0 Å for Sr", "hse06_gap_eV": 3.34, "r2scan_rvv10_gap_without_spin_orbit_coupling_eV": 2.27, "spin_orbit_coupling_included": true, "bare_ionisation_energy_eV": 7.16, "bare_electron_affinity_eV": 3.82}, "film": {"formula": "Sr2Ta2O7", "space_group": "Cmcm", "lattice_lengths_A": [3.955, 27.185, 5.689], "face": "(010)", "cells_in_the_ending": 1, "outer_planes_before_relaxing": "SrO₂, TaO at 1.6 Å", "on_the_relaxed_bare_face": "each element's outermost atom lies at a depth of 0.0 Å for O, 0.5 Å for Sr and 1.2 Å for Ta", "note": "The lattice lengths are the unstrained crystal's, and the bare levels the strained film's.", "hse06_gap_eV": 4.36, "r2scan_rvv10_gap_without_spin_orbit_coupling_eV": 3.43, "spin_orbit_coupling_included": true, "bare_ionisation_energy_eV": 7.59, "bare_electron_affinity_eV": 3.23}, "fit": "1 cell of Sr₂Ta₂O₇(010) on 1 of SrTiO₃(110), with [100] along [001], in 21.5 Å² and 79 atoms; the film is strained by −1.3% and −3.0% in the plane and +1.9% along its normal", "values": {"valence_offset_eV": -0.75, "conduction_offset_eV": 0.27, "work_of_separation_J_per_m2": 1.08, "shortest_distance_across_A": 2.39, "interface_dipole_eV": -0.31, "alignment": "straddling (type I), with the lower conduction edge in SrTiO₃ and the higher valence edge in SrTiO₃"}, "standard_errors": {}, "definitions": {"valence_offset_eV": "The film's valence edge less the substrate's.", "conduction_offset_eV": "The film's conduction edge less the substrate's.", "work_of_separation_J_per_m2": "The energy to part the interface into two relaxed slabs, with the film still strained.", "shortest_distance_across_A": "The shortest distance between an atom of the substrate and one of the film.", "interface_dipole_eV": "How far joining raises the film's levels against the substrate's, from where a common vacuum level puts them."}, "search": ["the learned potential PET-MAD, with D3's dispersion, relaxed 32 placings, and has a work of separation of 1.12 J/m² for this one", "SrTiO₃ ends, before relaxing and in one cell of its face, in O, SrTiO at 1.4 Å, O₂ at 2.8 Å (the cut goes through a plane of O₂, and leaves it partly filled, with O)", "Sr₂Ta₂O₇ ends, before relaxing and in one cell of its face, in SrO₂, TaO at 1.6 Å"], "other_endings": [], "bonding": "shortest distance across 2.39 Å (Sr–O, the film's atom first); contacts within 1.17 times their covalent radii and 0.7 Å of both atoms' shortest: Sr–O 4.6 per nm² at 2.39 Å, O–Sr 4.6 per nm² at 2.59 Å", "structure": {"cell_A": [[3.902, 0.0, 0.0], [0.0, 5.518, 0.0], [0.0, 0.0, 60.48]], "symbols": "O Sr Ti O O O Sr Ti O O O Sr Ti O O O Sr Ti O O O Sr Ti O O O Sr Ti O O O Sr Ti O O Sr O O Ta O O O Ta Sr O O O O Sr Ta O O O Ta O O Sr Sr O O Ta O O O Ta Sr O O O O Sr Ta O O O Ta O O Sr", "substrate_atoms": 35, "positions_from_the_learned_potential_A": [[1.95, 4.44, 7.38], [0.0, 0.07, 8.46], [1.95, 3.03, 8.41], [0.0, 2.6, 8.29], [1.95, 1.2, 9.7], [1.95, 3.96, 9.96], [0.0, 2.79, 11.23], [1.95, 0.07, 11.19], [0.0, 5.5, 11.2], [1.95, 4.14, 12.58], [1.95, 1.38, 12.58], [0.0, 0.0, 13.96], [1.95, 2.76, 13.96], [0.0, 2.76, 13.96], [1.95, 1.38, 15.34], [1.95, 4.14, 15.34], [0.0, 2.76, 16.72], [1.95, 0.0, 16.72], [0.0, 0.0, 16.72], [1.95, 4.14, 18.1], [1.95, 1.38, 18.1], [0.0, 0.0, 19.48], [1.95, 2.76, 19.48], [0.0, 2.76, 19.48], [1.95, 1.42, 20.95], [1.95, 4.17, 20.77], [3.9, 2.77, 22.15], [1.93, 0.03, 22.27], [0.0, 5.47, 22.22], [1.95, 3.86, 23.37], [1.95, 1.05, 23.84], [3.9, 5.51, 25.17], [1.95, 2.87, 24.86], [0.0, 2.55, 24.95], [1.95, 4.21, 26.04], [3.9, 1.37, 52.57], [1.95, 2.71, 53.09], [1.95, 0.02, 53.1], [1.95, 4.13, 51.95], [3.9, 4.13, 51.58], [1.95, 2.8, 50.2], [1.95, 5.48, 50.21], [1.95, 1.38, 48.96], [3.9, 4.14, 48.94], [3.9, 1.38, 48.73], [1.95, 2.76, 47.45], [1.95, 5.52, 47.45], [3.9, 4.13, 46.17], [3.9, 1.38, 45.97], [1.95, 4.14, 45.94], [1.95, 2.71, 44.7], [1.95, 0.05, 44.7], [3.9, 1.38, 43.33], [1.95, 1.38, 43.03], [1.95, 2.7, 41.73], [1.95, 0.05, 41.73], [3.9, 4.13, 41.5], [1.95, 1.37, 39.55], [3.9, 2.81, 39.32], [3.9, 5.46, 39.32], [3.9, 4.13, 38.01], [1.95, 4.14, 37.72], [3.9, 2.8, 36.35], [3.9, 5.47, 36.35], [3.9, 1.38, 35.11], [1.95, 4.13, 35.08], [1.95, 1.38, 34.88], [3.9, 2.76, 33.6], [3.9, 5.52, 33.6], [1.95, 4.16, 32.29], [1.95, 1.37, 32.13], [0.0, 4.14, 32.08], [3.9, 2.58, 30.99], [3.9, 5.43, 30.7], [1.95, 1.41, 29.48], [0.0, 1.56, 29.13], [0.0, 3.1, 28.22], [3.9, 0.36, 27.73], [1.95, 4.46, 28.42]], "relaxed_positions_A": [[1.95, 4.44, 7.38], [0.0, 0.07, 8.46], [1.95, 3.03, 8.41], [0.0, 2.6, 8.29], [1.95, 1.2, 9.7], [1.95, 3.96, 9.96], [0.0, 2.79, 11.23], [1.95, 0.07, 11.19], [0.0, 5.5, 11.2], [1.95, 4.14, 12.58], [1.95, 1.38, 12.58], [0.0, 0.0, 13.96], [1.95, 2.76, 13.96], [0.0, 2.76, 13.96], [1.95, 1.38, 15.34], [1.95, 4.14, 15.34], [0.0, 2.76, 16.72], [1.95, 0.0, 16.72], [0.0, 0.0, 16.72], [1.95, 4.14, 18.1], [1.95, 1.38, 18.1], [0.0, 0.0, 19.48], [1.95, 2.76, 19.48], [0.0, 2.76, 19.48], [1.95, 1.42, 20.94], [1.95, 4.17, 20.78], [3.9, 2.75, 22.16], [1.94, 0.02, 22.26], [0.0, 5.48, 22.22], [1.95, 3.86, 23.38], [1.95, 1.05, 23.84], [3.9, 5.5, 25.16], [1.95, 2.87, 24.87], [0.0, 2.55, 24.95], [1.95, 4.21, 26.03], [3.9, 1.38, 52.58], [1.95, 2.73, 53.1], [1.95, 0.04, 53.11], [1.95, 4.15, 51.96], [3.9, 4.15, 51.59], [1.95, 2.81, 50.21], [1.95, 5.5, 50.22], [1.95, 1.39, 48.97], [3.9, 4.15, 48.95], [3.9, 1.39, 48.74], [1.95, 2.78, 47.46], [1.95, 5.53, 47.46], [3.9, 4.15, 46.18], [3.9, 1.39, 45.98], [1.95, 4.15, 45.95], [1.95, 2.72, 44.71], [1.95, 0.06, 44.71], [3.9, 1.39, 43.34], [1.95, 1.39, 43.04], [1.95, 2.71, 41.74], [1.95, 0.07, 41.74], [3.9, 4.15, 41.5], [1.95, 1.39, 39.56], [3.9, 2.83, 39.32], [3.9, 5.47, 39.33], [3.9, 4.15, 38.02], [1.95, 4.15, 37.73], [3.9, 2.82, 36.36], [3.9, 5.48, 36.36], [3.9, 1.39, 35.12], [1.95, 4.15, 35.09], [1.95, 1.39, 34.89], [3.9, 2.78, 33.61], [3.9, 5.53, 33.61], [1.95, 4.18, 32.3], [1.95, 1.38, 32.14], [-0.0, 4.15, 32.09], [3.9, 2.6, 31.0], [3.9, 5.44, 30.71], [1.95, 1.4, 29.5], [-0.0, 1.55, 29.14], [-0.0, 3.12, 28.26], [3.9, 0.38, 27.72], [1.95, 4.46, 28.41]], "largest_force_eV_per_A": 0.013}, "notes_on_the_results": {"warnings": ["SrTiO₃'s bare levels, and so the dipole, are those of its partly filled plane, and may be far from a real surface's. So may the line-up, where the crystals hardly bond."]}, "run_times": ["structure search with the learned potential PET-MAD and D3 (79 atoms): 152 s on 16 vCPUs (AMD EPYC).", "r²SCAN+rVV10 potentials and edges of a bulk crystal in our DFT code, 2 runs (5 to 22 atoms): 4 to 7 s each on 16 vCPUs (AMD EPYC).", "HSE06 band edges of a bulk crystal in our DFT code (5 atoms): 5 s on 16 vCPUs (Intel Xeon).", "HSE06 band edges of a bulk crystal in our DFT code (22 atoms): 16 s on 60 vCPUs (Intel Xeon).", "r²SCAN+rVV10 relaxation of a slab in our DFT code, 3 runs (35 to 79 atoms): 39 to 386 s each on 16 vCPUs (Intel Xeon).", "r²SCAN+rVV10 single point of a slab in our DFT code, 3 runs (35 to 79 atoms): 16 to 64 s each on 16 vCPUs (AMD EPYC)."]}